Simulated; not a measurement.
{"property": "segregation of a dopant, solute or vacancy to a planar fault", "host": "Ru", "host_structure": "hcp", "fault": "coherent twin boundary on (1 0 -1 2)", "guest": "S on a site of Ru", "series": ["Guests on sites of Ru at the coherent twin boundary on (1 0 -1 2) in hcp Ru"], "definition": "A segregation energy is that of the cell with the guest at a site, less that with it at the reference, 8.2 Å from the fault's middle. A negative one means that the fault binds the guest. The crystal is mirrored across the boundary.", "method": "r²SCAN, with plane waves and PAW, in a fixed periodic cell of 264 sites, in which the faults lie 17 Å apart and the guest 10.3 Å from its images. The learned potential PET-MAD, which knows no charge, relaxed 15 starts, with the guest or its neighbours pushed off each site. r²SCAN relaxed every atom, from each ideal site and from a form off it, keeping each start's symmetry. The plane waves faded out smoothly about a cutoff of 450 eV, with Gaussian smearing of 0.2 eV, and energies are taken to zero width. It was relaxed on 3×3×1 k-points, and its energy is on 6×6×2. The DFT code's search for lower electronic states ran on each final structure, on the coarser mesh, and included magnetic ones. PBEsol and RPBE repeated the main sites as single points on r²SCAN's structures, at 360 and 360 eV. The structures were scaled by 0.996 for PBEsol and 1.011 for RPBE, which brings the pure host to that functional's own volume. There is no spin–orbit coupling, and no vibration or temperature. Neighbours are listed out to 3.22 Å, or to 1.22 times the nearest one's distance if that is more. As the guest left the centre of a far site, it was also pushed that way at each site where it had stayed at the centre, and the opposite way to its move at every site, and relaxed again.", "known_errors": "These segregation energies haven't been checked against measurements. Wider or longer cells, or denser k-meshes, moved the energies of ten substitutional solutes in nonmagnetic elemental metals by 0.005 eV (5%) on average, and at most by 0.02. Larger cells weren't tried in compounds. A search with three times the starts and no symmetry changed one of 13 cases drawn at random, none of them an interstitial, by over 0.01 eV. That was Ni in TiN, by 0.06, which can leave its site in several directions. A metal's expansion is an estimate, corrected by the finer mesh's stress and a guessed stiffness, and can differ by 0.05 Å from its relaxed structure's.", "doubts": ["Some of these results are doubtful; see the notes after them."], "segregation_energy_on_the_tighter_site_in_the_fault's_middle_plane_eV": {"r2SCAN": -1.481, "PBEsol": -1.55, "RPBE": -1.332}, "agreement": "The methods agree on the sign. They span 0.218, or 15% of their mean size.", "sites": [{"height_ang": 0.0, "segregation_energy_eV": {"r2SCAN": -1.481, "PBEsol": -1.55, "RPBE": -1.332}, "r2SCAN": {"without_the_guest": {"neighbours_ang": "4 Ru at 2.530, 1 Ru at 2.589, 4 Ru at 2.641, 2 Ru at 2.704", "bader_charge_e": -0.01}, "neighbours_ang": "4 Ru at 2.384, 1 Ru at 2.400, 4 Ru at 2.797, 2 Ru at 2.844", "move_off_the_site_ang": 0.23, "bader_charge_e": -0.6, "segregation_on_the_coarser_mesh_eV": -1.449}}, {"height_ang": 0.0, "segregation_energy_eV": {"r2SCAN": -0.462, "PBEsol": -0.379, "RPBE": -0.434}, "r2SCAN": {"without_the_guest": {"neighbours_ang": "1 Ru at 2.589, 4 Ru at 2.669, 2 Ru at 2.704, 4 Ru at 2.928, 2 Ru at 2.934", "bader_charge_e": 0.01}, "neighbours_ang": "4 Ru at 2.373, 2 Ru at 2.780, 2 Ru at 3.025, 1 Ru at 3.062, 1 Ru at 3.188", "move_off_the_site_ang": 0.58, "bader_charge_e": -0.53, "segregation_on_the_coarser_mesh_eV": -0.436}}, {"height_ang": -1.31, "segregation_energy_eV": {"r2SCAN": -0.576}, "r2SCAN": {"without_the_guest": {"neighbours_ang": "1 Ru at 2.619, 2 Ru at 2.641, 2 Ru at 2.647, 2 Ru at 2.669, 2 Ru at 2.704, 2 Ru at 2.715, 1 Ru at 2.802", "bader_charge_e": -0.01}, "neighbours_ang": "2 Ru at 2.299, 1 Ru at 2.486, 2 Ru at 2.505, 2 Ru at 2.847, 2 Ru at 2.867, 1 Ru at 3.175, 2 Ru at 3.184", "move_off_the_site_ang": 0.61, "bader_charge_e": -0.56, "segregation_on_the_coarser_mesh_eV": -0.565}}, {"height_ang": -7.66, "segregation_energy_eV": {"r2SCAN": 0.063}, "r2SCAN": {"without_the_guest": {"neighbours_ang": "3 Ru at 2.635, 2 Ru at 2.644, 1 Ru at 2.652, 4 Ru at 2.704, 2 Ru at 2.709", "bader_charge_e": 0.0}, "neighbours_ang": "2 Ru at 2.359, 2 Ru at 2.461, 2 Ru at 2.613, 2 Ru at 2.804, 1 Ru at 2.933, 1 Ru at 3.036, 2 Ru at 3.169", "move_off_the_site_ang": 0.49, "bader_charge_e": -0.56, "segregation_on_the_coarser_mesh_eV": 0.077}}, {"height_ang": -8.18, "role": "the reference", "stands_at_eV": 0.0, "r2SCAN": {"without_the_guest": {"neighbours_ang": "4 Ru at 2.637, 2 Ru at 2.654, 2 Ru at 2.697, 2 Ru at 2.704, 2 Ru at 2.709", "bader_charge_e": 0.0}, "neighbours_ang": "2 Ru at 2.324, 1 Ru at 2.508, 2 Ru at 2.530, 2 Ru at 2.794, 2 Ru at 2.944, 2 Ru at 3.005, 1 Ru at 3.124", "move_off_the_site_ang": 0.47, "bader_charge_e": -0.55}}], "relaxation_volume_at_the_reference_from_the_cell's_pressure_r2SCAN_ang3": 1.6, "clean_fault_r2SCAN": {"energy_mJ_per_m2": 981, "expansion_along_the_normal_ang": 0.09, "volume_for_each_site_ang3": 13.57}, "perfect_crystal_r2SCAN": {"space_group": "P6_3/mmc (194)", "unstrained_cell_to_which_the_indices_refer": {"a_ang": 2.704, "b_ang": 2.704, "c_ang": 4.263, "alpha": 90.0, "beta": 90.0, "gamma": 120.0}, "bulk_modulus_at_fixed_shape_and_sites_GPa": 338}, "structures_r2SCAN": {"about": "The atoms are those nearest the guest, in Å from it, with z along the fault's normal.", "cell_ang": [[8.113, -6.333, 0.0], [8.113, 6.333, 0.0], [0.0, 0.0, 34.85]], "at_a_height_of_0.0_ang": ["S 0.000 0.000 0.000", "Ru -1.343 -0.612 -1.873", "Ru -1.343 -0.612 1.873", "Ru 1.343 -0.612 1.873", "Ru 1.343 -0.612 -1.873", "Ru 0.000 -2.400 0.000", "Ru -1.352 2.067 -1.311", "Ru -1.352 2.067 1.311", "Ru 1.352 2.067 -1.311", "Ru 1.352 2.067 1.311", "Ru 2.833 0.246 0.000", "Ru -2.833 0.246 0.000", "Ru 2.705 -2.350 0.000", "Ru -2.705 -2.350 0.000", "Ru 0.000 1.115 -3.425", "Ru 0.000 1.115 3.425", "Ru 0.000 -2.634 -2.899", "Ru 0.000 -2.634 2.899", "Ru 0.000 3.970 0.000", "Ru -2.703 1.102 -3.436", "Ru -2.703 1.102 3.436", "Ru 2.703 1.102 -3.436", "Ru 2.703 1.102 3.436", "Ru 4.072 -0.664 -1.966", "Ru 4.072 -0.664 1.966", "Ru -4.072 -0.664 -1.966", "Ru -4.072 -0.664 1.966", "Ru -1.355 -4.266 -1.317", "Ru -1.355 -4.266 1.317", "Ru 1.355 -4.266 -1.317"], "at_the_reference": ["S 0.000 0.000 0.000", "Ru -1.397 0.799 1.677", "Ru 1.397 0.799 1.677", "Ru 0.000 2.507 0.045", "Ru 1.363 -1.825 1.102", "Ru -1.363 -1.825 1.102", "Ru 2.751 -0.060 -0.483", "Ru -2.751 -0.060 -0.483", "Ru 1.352 -2.095 -1.566", "Ru -1.352 -2.095 -1.566", "Ru -1.373 1.676 -2.082", "Ru 1.373 1.676 -2.082", "Ru 0.000 -0.365 -3.103", "Ru 0.000 -0.938 3.196", "Ru -2.705 2.520 0.049", "Ru 2.705 2.520 0.049", "Ru 0.000 -3.810 0.048", "Ru 0.000 2.809 2.696", "Ru 2.697 -0.346 -3.089", "Ru -2.697 -0.346 -3.089", "Ru 2.710 -0.935 3.196", "Ru -2.710 -0.935 3.196", "Ru 0.000 -3.528 2.692", "Ru -4.058 0.794 1.643", "Ru 4.058 0.794 1.643", "Ru 4.055 -1.803 1.091", "Ru -4.055 -1.803 1.091", "Ru -1.355 1.059 4.285", "Ru 1.355 1.059 4.285", "Ru 0.000 -2.932 -3.622"]}, "notes_on_the_results": {"doubts": ["The two farthest sites differ by 0.063 eV, or 4% of the largest energy near the fault, so the reference is that uncertain.", "The guest lies 0.47 Å off its site at the reference, and not every direction was tried at each site. "]}, "run_times": ["r²SCAN relaxation of the perfect crystal, in the DFT code (2 atoms): 19 s on 8 vCPUs (AMD EPYC).", "a search of a boundary's structures on the learned potential PET-MAD (44 atoms): 78 s on 16 vCPUs (AMD EPYC).", "r²SCAN relaxation of a fault, with single points of it and of the perfect crystal, in the DFT code (44 atoms): 1,285 s on 16 vCPUs (AMD EPYC).", "a search of a guest's sites and forms on the learned potential PET-MAD (264 atoms): 125 s on 16 vCPUs (Intel Xeon).", "r²SCAN runs of the wide cell without a guest, in the DFT code, 2 runs (264 atoms): 406 to 813 s each on 16 vCPUs (AMD EPYC).", "r²SCAN relaxation and single point of a guest at one site, in the DFT code, 10 runs (264 atoms): 167 to 219 s each on one H200.", "r²SCAN relaxation and single point of a guest at one site, in the DFT code, 5 runs (264 atoms): 3,120 to 5,452 s each on 32 vCPUs (AMD EPYC).", "PBEsol search for the perfect crystal's volume, in the DFT code (2 atoms): 7 s on 8 vCPUs (AMD EPYC).", "PBEsol single points on r²SCAN's structures, in the DFT code (264 atoms): 52 s on one H100.", "PBEsol single points on r²SCAN's structures, in the DFT code, 2 runs (264 atoms): 1,921 to 2,364 s each on 32 vCPUs (AMD EPYC).", "RPBE search for the perfect crystal's volume, in the DFT code (2 atoms): 9 s on 8 vCPUs (AMD EPYC).", "RPBE single points on r²SCAN's structures, in the DFT code (264 atoms): 76 s on one H100.", "RPBE single points on r²SCAN's structures, in the DFT code, 2 runs (264 atoms): 1,643 to 2,082 s each on 32 vCPUs (Intel Xeon)."]}